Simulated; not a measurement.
{"material": "amorphous As₄₀Si₇Se₃₂.₃Te₂₀.₇", "family": "chalcogenide glasses", "design": {"Ge": 0, "As": 40, "Sb": 0, "Si": 7, "Ga": 0, "chalcogens": {"Se": 61, "Te": 39}}, "nominal_atomic_percent": {"As": 40, "Si": 7, "Se": 32.33, "Te": 20.67}, "method": "One small cell of this glass, which a learned potential quenched from the melt. r²SCAN-D3 in the DFT code relaxed the atoms without spin, in a cell whose volume the potential had set, and HSE06 was run on the result. A gap lies between a cell's highest filled and lowest empty levels at Γ. The gap without tail states leaves about four orbitals per hundred atoms out of each band. The formation energy is from the elements' crystals, with no correction. The quench is many orders of magnitude faster than any real melt's, and the glass has no hydrogen or pores, so a deposited film may be denser or lighter. This composition may crystallise or unmix when it is really melted. In tests r²SCAN-D3 lowered the potential's resting cells by 20 to 75 meV/atom, so the potential's structures are approximate.", "check_against_measurements": "None of these values has been checked against measurements.", "atoms_in_the_cell": {"As": 32, "Se": 26, "Si": 6, "Te": 17}, "shows_crystalline_order": false, "formation_energy_ev_per_atom": -0.028, "r2scan_gap_ev": 0.757, "r2scan_gap_without_tail_states_ev": 1.532, "hse06_gap_ev": 1.159, "hse06_gap_without_tail_states_ev": 1.984, "relaxation": {"converged": true, "steps": 22, "energy_change_ev": -1.837, "largest_force_left_ev_per_angstrom": 0.045}, "structure_from_the_learned_potential": {"cubic_cell_side_angstrom": 13.658, "positions_angstrom": {"As": [[2.164, 6.908, 7.869], [2.736, 4.426, 2.913], [6.597, 7.622, 0.647], [2.168, 10.149, 6.801], [1.107, 8.94, 4.905], [11.736, 11.021, 7.755], [2.396, 8.131, 1.423], [4.934, 3.539, 3.732], [6.321, 3.993, 1.68], [0.791, 12.224, 6.528], [8.629, 12.241, 0.413], [9.611, 10.427, 8.978], [3.731, 11.603, 10.473], [6.76, 12.136, 2.099], [8.553, 6.715, 1.829], [7.106, 0.787, 3.022], [4.026, 3.946, 8.716], [11.207, 1.642, 0.362], [10.993, 11.474, 5.416], [1.568, 1.354, 8.615], [5.677, 3.872, 11.511], [2.334, 10.59, 12.507], [2.658, 2.681, 10.401], [5.49, 11.48, 8.183], [5.025, 2.112, 0.657], [5.0, 5.721, 0.524], [12.955, 4.58, 1.821], [4.734, 5.817, 10.238], [0.173, 13.125, 13.553], [3.975, 6.578, 2.575], [4.657, 1.222, 2.933], [8.292, 9.404, 7.121]], "Se": [[8.238, 4.129, 4.793], [2.596, 6.252, 11.311], [7.553, 5.872, 8.215], [6.032, 2.796, 9.369], [6.34, 9.27, 8.559], [10.865, 9.154, 4.759], [12.485, 4.826, 4.194], [2.149, 6.83, 5.442], [3.918, 9.013, 13.408], [11.524, 13.357, 8.327], [12.603, 6.974, 1.628], [7.233, 0.56, 5.445], [2.594, 13.273, 5.302], [7.646, 7.384, 3.978], [7.971, 0.621, 12.843], [10.397, 8.226, 9.731], [0.879, 8.902, 8.39], [13.346, 1.258, 1.416], [13.225, 11.794, 4.483], [10.695, 6.184, 6.662], [4.623, 13.594, 11.459], [7.786, 11.153, 4.065], [13.208, 4.474, 12.032], [10.759, 3.925, 1.021], [9.559, 2.621, 7.685], [9.477, 8.956, 1.384]], "Si": [[9.245, 7.378, 7.94], [6.81, 12.966, 11.374], [8.995, 4.684, 6.882], [1.237, 4.58, 10.522], [8.906, 9.241, 3.563], [8.92, 2.094, 5.556]], "Te": [[8.139, 4.525, 12.161], [11.986, 10.02, 12.39], [0.304, 5.058, 8.24], [2.859, 9.974, 3.238], [7.463, 13.052, 8.924], [11.125, 12.95, 10.824], [12.086, 1.949, 11.492], [2.594, 12.486, 0.637], [12.888, 2.556, 5.21], [3.748, 0.891, 7.165], [2.719, 3.367, 0.482], [1.381, 12.669, 9.867], [12.596, 11.15, 1.16], [13.096, 7.438, 12.827], [7.385, 10.707, 12.294], [10.766, 1.154, 4.119], [7.682, 7.222, 11.962]]}}, "structure_relaxed_by_dft": {"cubic_cell_side_angstrom": 13.658, "positions_angstrom": {"As": [[2.558, 6.937, 8.018], [2.581, 4.379, 2.586], [6.613, 7.453, 0.531], [2.477, 10.182, 6.388], [1.292, 8.614, 4.883], [11.787, 10.941, 7.94], [2.426, 8.145, 0.936], [4.674, 3.733, 3.73], [6.284, 3.936, 1.801], [0.732, 11.989, 6.394], [8.677, 12.452, 0.6], [9.613, 10.449, 9.143], [3.647, 11.925, 10.465], [6.723, 12.285, 2.188], [8.378, 6.707, 2.047], [7.043, 0.95, 3.191], [3.991, 4.023, 8.614], [11.155, 1.78, 0.078], [10.97, 11.567, 5.665], [1.524, 1.486, 8.549], [5.735, 3.488, 11.289], [2.4, 10.466, 12.166], [2.769, 2.675, 10.324], [5.228, 11.194, 8.527], [5.13, 2.002, 0.76], [5.152, 5.505, 0.298], [12.936, 4.691, 1.756], [4.89, 5.625, 10.3], [13.315, 12.872, 13.408], [3.888, 6.479, 2.139], [4.613, 1.323, 3.086], [8.074, 9.443, 7.46]], "Se": [[8.219, 4.138, 4.94], [2.853, 6.233, 11.43], [7.62, 5.787, 8.418], [6.014, 2.789, 8.925], [6.378, 9.217, 9.297], [10.454, 9.234, 5.274], [12.212, 5.263, 3.976], [2.862, 6.889, 5.642], [4.187, 9.35, 13.358], [12.057, 13.256, 8.671], [12.916, 7.048, 1.252], [7.215, 0.614, 5.587], [1.996, 0.015, 5.217], [7.377, 7.64, 4.093], [8.111, 0.615, 12.663], [10.45, 8.22, 9.783], [1.629, 9.15, 8.394], [13.155, 1.107, 1.246], [13.08, 11.499, 4.443], [10.652, 6.198, 6.818], [4.853, 13.44, 11.865], [8.141, 11.492, 3.971], [13.605, 4.275, 12.302], [10.744, 3.941, 0.996], [9.627, 2.588, 7.771], [9.569, 8.812, 1.599]], "Si": [[9.193, 7.413, 8.084], [6.955, 12.738, 11.39], [9.005, 4.652, 7.009], [1.417, 4.609, 10.64], [8.803, 9.348, 3.657], [8.966, 2.092, 5.641]], "Te": [[8.103, 4.167, 12.211], [11.844, 9.868, 12.28], [0.358, 5.524, 8.535], [2.641, 9.806, 3.004], [7.277, 12.878, 8.893], [10.36, 13.528, 10.667], [11.911, 2.265, 11.231], [2.203, 12.492, 0.159], [12.764, 3.002, 4.988], [3.587, 0.772, 7.06], [2.771, 2.986, 0.361], [1.092, 12.807, 9.722], [12.242, 10.897, 1.118], [12.833, 7.141, 12.331], [7.857, 10.663, 12.464], [10.83, 1.247, 4.168], [8.137, 6.912, 12.13]]}}, "run_times": ["a learned potential's quench at 0.5 K/ps in LAMMPS, 4 melts to a run, 4 runs (399 to 401 atoms): 6,733 to 7,931 s each on 4 vCPUs (AMD EPYC).", "a learned potential's quench of 6 small cells in LAMMPS (81 atoms): 302 s on 4 vCPUs (AMD EPYC).", "r²SCAN-D3 relaxation, 6 runs (79 to 81 atoms): 225 to 524 s each on 16 vCPUs (AMD EPYC).", "r²SCAN-D3 single point, 6 runs (79 to 81 atoms): 11 to 47 s each on 16 vCPUs (AMD EPYC, Intel Xeon).", "HSE06 single point, 6 runs (79 to 81 atoms): 36 to 51 s each on 16 vCPUs (AMD EPYC, Intel Xeon)."]}